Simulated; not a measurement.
{"film": "amorphous In–Ga–Sn oxide (In:Ga:Sn = 1:1:1)", "defect": "an oxygen vacancy", "series": "Oxygen vacancies in amorphous In–Ga–Sn oxide (In:Ga:Sn = 1:1:1), from site to site", "method": "Plane-wave PAW DFT in our DFT code, at the one k-point (¼, ¼, ¼) and at the film's own fixed lattice. r²SCAN found the structures, with the middle of a smooth cutoff at 330 eV in the searches and then at 540 eV. HSE06, DD-PBE0 and HISS are single points at those structures, at 510 eV. DD-PBE0 has 1/ε∞ = 0.269 of exact exchange, by the film's calculated ε∞, and HISS is a double range-separated hybrid. An even number of electrons was relaxed without spin, and then tested for a lower magnetic state in r²SCAN, but in the hybrids only at saddles with a narrow gap. \"HSE06, relaxed\" is no single point, but has each structure converged again in HSE06. At each charge DFT relaxed starting structures about the site, and for a full shell that stayed there a learned potential proposed more. The lowest form at the site was taken, which needn't be the lowest in the cell. Where hops were searched, it then settled, step by step, into any lower minimum that it reaches with its electrons kept, either over less than 0.2 eV or, if that minimum is no hop away, by a way no higher than its lowest hop. Values are for the settled form unless they say otherwise. A vacancy lies at that O site of the perfect film which is left over when all O are matched to those by the least movement, so it can move while trapped electrons stay on some of the same metals. An ionised one often settles at another site, and its main level then includes that move. Annealing, which wasn't done, would let an ionised one find lower sites and the glass close up further about it, and so raise its levels. Where no other start held two electrons, some moved metals or an O by 1 to 3 Å to make room for them, and how fast such a form arises is unknown. A hop moves an O or H by over 1.5 Å to another site, or changes what an H is bonded to. It keeps any trapped electrons at every minimum and saddle on its way, and in r²SCAN has a barrier back of at least 0.15 eV. Its barrier is r²SCAN's highest saddle over the start, with no zero-point energy or correction for images. Where it has several, those within 0.1 eV of that one were tested too, and some lower ones, as where its prefactor is large. Its rate adds the waiting time over any of them that lengthens the wait by a quarter or more in some method. An untested one may still be the slowest. A rate is along that one way, and counts no time in any minimum but the start. A hop's end may fall further. A single hop may be undone, so these aren't the activation energies of diffusion. Climbing-image nudged elastic bands (NEBs) ran towards the likeliest neighbouring minima. A saddle was sought at each hump, and any that converged was relaxed down both sides, until saddles, or NEBs with no hump, joined the two ends, or a few rounds had run. The lowest hops found are given, with each sort of end in turn. Rates are from harmonic transition-state theory with quantum modes and no thermal expansion, times Skodje and Truhlar's tunnelling factor for a parabolic barrier. A prefactor is one saddle's rate divided by exp(−barrier/kT), so it includes the zero-point energy, which the barrier leaves out. Every method's rate has r²SCAN's prefactor, in which any other mode within 15 cm⁻¹ of zero counts as 15. The modes are the whole cell's, at the lower cutoff. Structures and charges are r²SCAN's. A metal counts as bonded to O and to H within 2.65 and 2.45 Å for In, 2.35 and 2.2 Å for Ga and 2.6 and 2.35 Å for Sn. A bond to O is broken or made if it passes that by 0.15 Å on both sides. Coordinates are in Å from the O, the vacant site, the H or the middle of two H.", "film's_making": "The film is modelled by 6 cubic and periodic cells of 152 atoms, with no surface and no hydrogen of their own. They're fully oxidised (In at +3, Ga at +3, Sn at +4), so no cation dopes them, and they have no carriers. A learned potential cooled each from a melt, at 30 K/ps from 1,900 to 700 K, at no pressure. Its cations began mixed at random, and cells so small can't show whether they would separate. r²SCAN relaxed the cells to zero pressure, though a cube keeps a shear stress, mostly of 1 to 2 GPa, and aged them: it put a vacancy (neutral, and +2) or a proton at each O, or a hydride beside each metal atom, relaxed, undid that and relaxed again, and kept forms that were over 0.04 eV lower with no O–O or metal–metal bond. A wider search can still find lower ones. A sputtered or ALD film isn't made so, and its structure may differ.", "known_errors": "A random sample of defects was repeated, across some tens of amorphous oxides of In or Sn with various other cations. At the same structures, 55 r²SCAN barriers differed in VASP by 0.04 eV (root mean square; 5% of their mean). Against the RPA at the same structures, 227 barriers differed by 14% of their mean in r²SCAN, 8% in HSE06, 7% in DD-PBE0 and 18% in HISS (root mean squares). On average r²SCAN's were 7% lower, and HISS's 7% higher. The following tests are of the same methods in amorphous In–Ga–Zn oxides, and not in this film. At 34 sites r²SCAN's search was repeated with twice the effort and another seed. Of their 50 lowest barriers, 37 stayed within 0.05 eV. The rest moved by a median of 24%, and three several-fold, mostly as the defect began in another form. At the full cutoff and with opposite finite differences, 12 hops' r²SCAN prefactors moved by 0.08 of a decade (root mean square; 20%), but the harmonic approximation itself wasn't tested. Converged again in cells eight times as large, in r²SCAN at the lower cutoff, 61 barriers moved by 0.10 eV (root mean square; 12% of their mean), and most where the defect rearranges the film widely. Nine more had saddles whose filled level lay over r²SCAN's conduction edge or within 0.3 eV of it, and at least four of those ionised. Even with their electrons kept at the defect, the nine fell by 25% on average (17% in HSE06 at those structures), and two by over 75%. ", "lab_check": "Nothing that this method gives for defects in this film has been checked against measurements. Against six measured amorphous oxides with Sn or Mg, HSE06's gaps were on average 31% too narrow, and HISS's and DD-PBE0's 12 and 15% off (root mean squares). What follows is of the same method in oxides of In, Ga and Zn alone. We found no measured barrier or rate that is known to be this defect's, so these values are unchecked. Models of films' anneals and transistors' drift that were built on like calculations have missed their tests against measurements.", "cell": {"atoms": "In19 Ga19 Sn19 O95", "side_Å": 12.46, "film's_density_g/cm³": 6.24}, "site": "cell 1, site 131 (InGa2), an O that was chosen at random, apart from its cell's others", "charges": [{"charge": "+2", "start": {"vacant_O_site_in_the_perfect_film": {"its_metals_(and_how_many_O_each_has)": "Ga at 1.87 Å (5 O), Ga at 1.90 Å (4 O), In at 2.13 Å (5 O)", "Bader_charge_e": -1.31, "electron's_potential_energy_over_the_mean_at_O_eV": 0.07}}, "search": "15 relaxations at neighbouring places, 34 NEBs and 34 saddles", "hops": [{"hop": "the vacancy moves", "saddles_on_the_way": 2, "film's_change": {"furthest_move": "O by 2.64 Å", "move_over_0.5_Å": "6 O, 2 In and 2 Ga", "bonds_broken": "8 In–O, 2 Ga–O and 2 Sn–O", "bonds_made": "3 In–O, 1 Ga–O and 1 Sn–O"}, "saddle": {"its_unstable_mode_moves_most": "O", "moving_O's_metals": "Ga at 1.78 Å (4 O), In at 2.08 Å (6 O)", "atoms_within_3.5_Å_of_the_moving_O_xyz": "O 0.00 0.00 0.00; Ga 1.58 -0.76 -0.30; In -1.31 0.63 1.50; O -0.55 -1.21 2.34; O -2.18 1.73 -0.05; In -2.27 -1.10 -1.35; O -1.16 -0.07 -2.67; O 1.77 -0.76 -2.23; O -1.02 -2.75 -0.76; O -2.75 -1.12 0.71; O 2.22 -2.01 0.93; O 3.15 0.37 -0.18; Sn -1.37 -2.67 1.24", "imaginary_wavenumber_cm⁻¹": 42}, "end": {"metals_about_the_emptied_site": "InGaSn"}, "end_over_the_start_eV": {"r²SCAN": -0.3, "HSE06": -0.32, "DD-PBE0": -0.29, "HISS": -0.26, "HSE06, relaxed": -0.34}, "barrier_eV": {"r²SCAN": 0.42, "HSE06": 0.41, "DD-PBE0": 0.42, "HISS": 0.41}, "barrier's_range_across_methods": {"eV": 0.02, "percent_of_their_mean": 4}, "zero-point_change_eV": -0.05, "other_saddles_that_slow_it": [{"over_r²SCAN's_highest_eV": {"r²SCAN": -0.18, "HSE06": -0.12, "DD-PBE0": -0.13, "HISS": -0.07}, "imaginary_wavenumber_cm⁻¹": 93, "zero-point_change_eV": -0.03, "prefactor_THz": {"100 °C": 16.0, "250 °C": 15.0, "400 °C": 15.0}}], "rates": {"100 °C": {"prefactor_THz": 220.0, "log10_of_the_rate_per_second": {"r²SCAN": 8.6, "HSE06": 8.7, "DD-PBE0": 8.5, "HISS": 8.4}, "range_in_decades": 0.2}, "250 °C": {"prefactor_THz": 200.0, "log10_of_the_rate_per_second": {"r²SCAN": 10.1, "HSE06": 10.1, "DD-PBE0": 10.0, "HISS": 9.8}, "range_in_decades": 0.3}, "400 °C": {"prefactor_THz": 190.0, "log10_of_the_rate_per_second": {"r²SCAN": 10.9, "HSE06": 10.8, "DD-PBE0": 10.7, "HISS": 10.5}, "range_in_decades": 0.4}}, "notes": ["At the saddle, a run in relaxed HSE06 failed.", "Its rates count the other saddle given too, while the barrier and the prefactor beside them are those of r²SCAN's highest alone. A height over it is from single points at both saddles, as the search left them, with spin tested only at a narrow gap."]}, {"hop": "the vacancy moves", "saddles_on_the_way": 2, "film's_change": {"furthest_move": "O by 1.95 Å", "move_over_0.5_Å": "3 O, 1 In and 1 Ga", "bonds_broken": "3 In–O, 1 Ga–O and 1 Sn–O", "bonds_made": "3 In–O and 1 Sn–O"}, "saddle": {"its_unstable_mode_moves_most": "O", "moving_O's_metals": "Ga at 1.78 Å (4 O), Ga at 1.82 Å (4 O)", "atoms_within_3.5_Å_of_the_moving_O_xyz": "O 0.00 0.00 0.00; Ga 0.74 1.52 -0.55; Ga -0.45 -1.49 -0.95; O 0.38 -2.70 0.23; O 0.63 1.40 -2.38; O 2.45 -0.62 1.59; O -2.24 -1.80 -0.89; O 2.61 1.62 -0.09; O -0.10 -1.34 -2.84; O 0.65 3.22 0.14; O -2.47 -1.65 1.68; Sn 3.44 -0.18 -0.18", "imaginary_wavenumber_cm⁻¹": 58}, "end": {"metals_about_the_emptied_site": "InGa2Sn"}, "end_over_the_start_eV": {"r²SCAN": 0.46, "HSE06": 0.59, "DD-PBE0": 0.63, "HISS": 0.82, "HSE06, relaxed": 0.58}, "barrier_eV": {"r²SCAN": 0.83, "HSE06": 0.86, "DD-PBE0": 0.88, "HISS": 0.92, "HSE06, relaxed": 0.87}, "barrier's_range_across_methods": {"eV": 0.09, "percent_of_their_mean": 10}, "zero-point_change_eV": -0.04, "rates": {"100 °C": {"prefactor_THz": 82.0, "log10_of_the_rate_per_second": {"r²SCAN": 2.7, "HSE06": 2.3, "DD-PBE0": 2.1, "HISS": 1.5, "HSE06, relaxed": 2.1}, "range_in_decades": 1.2}, "250 °C": {"prefactor_THz": 79.0, "log10_of_the_rate_per_second": {"r²SCAN": 5.9, "HSE06": 5.6, "DD-PBE0": 5.4, "HISS": 5.0, "HSE06, relaxed": 5.5}, "range_in_decades": 0.9}, "400 °C": {"prefactor_THz": 77.0, "log10_of_the_rate_per_second": {"r²SCAN": 7.7, "HSE06": 7.4, "DD-PBE0": 7.3, "HISS": 7.0, "HSE06, relaxed": 7.4}, "range_in_decades": 0.7}}}, {"hop": "the vacancy moves", "saddles_on_the_way": 2, "film's_change": {"furthest_move": "O by 3.24 Å", "move_over_0.5_Å": "11 O, 2 In, 2 Ga and 1 Sn", "bonds_broken": "5 In–O, 1 Ga–O and 2 Sn–O", "bonds_made": "6 In–O, 1 Ga–O and 2 Sn–O"}, "saddle": {"its_unstable_mode_moves_most": "O", "moving_O's_metals": "Ga at 1.80 Å (4 O), Ga at 2.02 Å (5 O)", "atoms_within_3.5_Å_of_the_moving_O_xyz": "O 0.00 0.00 0.00; Ga 1.55 0.64 0.65; Ga 0.24 -2.00 0.14; O 2.17 -1.24 0.16; Sn -0.16 1.51 -2.13; O -1.19 2.33 -0.55; O -1.58 -2.29 0.55; O 0.53 -2.22 -1.73; O 1.32 2.31 1.48; O 1.54 0.54 -2.62; O -3.35 0.24 0.35; In 2.40 -1.34 -1.98; In -2.63 -0.82 2.01; O 1.11 2.99 -1.39", "imaginary_wavenumber_cm⁻¹": 130}, "end": {"metals_about_the_emptied_site": "InGaSn"}, "end_over_the_start_eV": {"r²SCAN": -0.28, "HSE06": -0.12, "DD-PBE0": -0.08, "HISS": 0.11}, "barrier_eV": {"r²SCAN": 0.92, "HSE06": 1.15, "DD-PBE0": 1.22, "HISS": 1.55, "HSE06, relaxed": 1.16}, "barrier's_range_across_methods": {"eV": 0.63, "percent_of_their_mean": 53}, "zero-point_change_eV": -0.13, "rates": {"100 °C": {"prefactor_THz": 1900.0, "log10_of_the_rate_per_second": {"r²SCAN": 2.9, "HSE06": -0.3, "DD-PBE0": -1.1, "HISS": -5.6, "HSE06, relaxed": -0.4}, "range_in_decades": 8.5}, "250 °C": {"prefactor_THz": 1100.0, "log10_of_the_rate_per_second": {"r²SCAN": 6.2, "HSE06": 3.9, "DD-PBE0": 3.3, "HISS": 0.1, "HSE06, relaxed": 3.9}, "range_in_decades": 6.1}, "400 °C": {"prefactor_THz": 910.0, "log10_of_the_rate_per_second": {"r²SCAN": 8.1, "HSE06": 6.3, "DD-PBE0": 5.9, "HISS": 3.4, "HSE06, relaxed": 6.3}, "range_in_decades": 4.7}}, "notes": ["At the end, relaxing in HSE06 led to another structure, with a move of 0.6 Å, so that has no value."]}]}, {"charge": "0", "start": {"vacant_O_site_in_the_perfect_film": {"its_metals_(and_how_many_O_each_has)": "Ga at 1.87 Å (5 O), Ga at 1.90 Å (4 O), In at 2.13 Å (5 O)", "Bader_charge_e": -1.31, "electron's_potential_energy_over_the_mean_at_O_eV": 0.07}, "trapped_electrons": {"of_the_highest_filled_level": "Ga with 3 O has 22% (and gains 0.63 e), In with 4 O has 21% (and gains 0.58 e)", "closest_of_those_metals": "Ga–In at 2.76 Å, against 3.56 in the perfect film"}}, "search": "16 relaxations at neighbouring places, 18 NEBs and 25 saddles", "ionising": "It can give electrons to the conduction band. In r²SCAN the lowest such way found has its top 0.67 eV over the start. That is only an upper bound, and has no rate, since the band lies well over its true edge at this k-point. That way is lower than any hop that was found at this charge, so in r²SCAN it would probably ionise first.", "hops": [{"hop": "the vacancy moves", "saddles_on_the_way": 3, "film's_change": {"furthest_move": "O by 3.20 Å", "move_over_0.5_Å": "3 O, 2 Ga and 2 In", "bonds_broken": "1 In–O, 4 Ga–O and 2 Sn–O", "bonds_made": "3 In–O and 5 Ga–O"}, "saddle": {"its_unstable_mode_moves_most": "O", "moving_O's_metals": "Ga at 2.01 Å (5 O), Ga at 2.13 Å (5 O), Sn at 2.19 Å (4 O)", "atoms_within_3.5_Å_of_the_moving_O_xyz": "O 0.00 0.00 0.00; Ga -1.62 0.48 1.10; Ga 0.17 0.28 -2.11; Sn 1.91 -0.36 0.99; O -0.93 2.27 1.23; O 2.17 -1.75 -0.44; O 2.10 0.58 -1.83; O -1.65 -1.41 1.88; O 0.22 2.26 -1.99; In -2.71 -0.75 -1.56; O -3.22 0.53 0.17; O 0.88 0.88 3.05; O 0.84 -1.59 -2.87; Ga 2.01 2.43 -1.30; O 1.51 -1.64 2.64", "imaginary_wavenumber_cm⁻¹": 210}, "end": {"trapped_electrons": {"of_the_highest_filled_level": "Sn with 3 O has 37% (and gains 0.98 e)"}, "metals_about_the_emptied_site": "Ga2Sn"}, "end_over_the_start_eV": {"r²SCAN": -1.02, "HSE06": -0.99, "DD-PBE0": -0.97, "HISS": -0.89, "HSE06, relaxed": -1.03}, "barrier_eV": {"r²SCAN": 1.19, "HSE06": 1.58, "DD-PBE0": 1.71, "HISS": 2.2, "HSE06, relaxed": 1.58}, "barrier's_range_across_methods": {"eV": 1.01, "percent_of_their_mean": 61}, "zero-point_change_eV": -0.16, "other_saddles_that_slow_it": [{"over_r²SCAN's_highest_eV": {"r²SCAN": -0.03, "HSE06": -0.19, "DD-PBE0": -0.27, "HISS": -0.42}, "imaginary_wavenumber_cm⁻¹": 143, "zero-point_change_eV": -0.15, "prefactor_THz": {"100 °C": 4100.0, "250 °C": 2200.0, "400 °C": 1700.0}}], "rates": {"100 °C": {"prefactor_THz": 2900.0, "log10_of_the_rate_per_second": {"HSE06": -5.8, "DD-PBE0": -7.6, "HISS": -14.2, "HSE06, relaxed": -5.8}, "range_in_decades": 8.4}, "250 °C": {"prefactor_THz": 1400.0, "log10_of_the_rate_per_second": {"HSE06": 0.0, "DD-PBE0": -1.3, "HISS": -6.0, "HSE06, relaxed": 0.0}, "range_in_decades": 6.0}, "400 °C": {"prefactor_THz": 1100.0, "log10_of_the_rate_per_second": {"HSE06": 3.2, "DD-PBE0": 2.2, "HISS": -1.4, "HSE06, relaxed": 3.2}, "range_in_decades": 4.7}}, "notes": ["At the saddle, in r²SCAN, the highest filled level lies over the conduction edge or within 0.3 eV of it, so in a larger cell the band may take its electrons.", "At the saddle, in DD-PBE0 and HISS, two electrons are unpaired, though the structure was found without spin.", "Its prefactor is unusually large, as the modes are much softer at the saddle. The harmonic rate may be too high.", "Its rates count the other saddle given too, while the barrier and the prefactor beside them are those of r²SCAN's highest alone. A height over it is from single points at both saddles, as the search left them, with spin tested only at a narrow gap. Relaxed HSE06 takes HSE06's."]}], "notes": ["The search went on past any minimum in which its electrons stayed on the same two metals, or in the same lone pair of a Sn, Sb or Ge, and counted that as its own site."]}], "note_on_the_runs": "A run of rough relaxations has up to four, with the time of all and the steps of the longest.", "run_times": ["rough r²SCAN relaxations of a search, in our DFT code, 8 runs (151 atoms): 454 to 1,210 s each on 4 vCPUs (AMD EPYC, AMD EPYC 9755, Intel Xeon).", "rough r²SCAN bands, with their saddles and descents, in our DFT code, 52 runs (151 atoms): 161 to 2,614 s each on 4 vCPUs (AMD EPYC, AMD EPYC 9755, Intel Xeon).", "r²SCAN saddle search and single point, in our DFT code, 5 runs (151 atoms): 265 to 1,471 s each on 8 vCPUs (AMD EPYC 9755, Intel Xeon).", "single points in HSE06, DD-PBE0, HISS, with the search for lower states, in our DFT code, 8 runs (151 atoms): 35 to 216 s each on one H100.", "r²SCAN relaxation and single point, in our DFT code, 4 runs (151 atoms): 202 to 277 s each on 8 vCPUs (AMD EPYC 9755).", "HSE06 relaxation and single point, in our DFT code, 4 runs (151 atoms): 20 to 31 s each on one H100.", "the whole cell's rough r²SCAN force constants, by finite differences, in our DFT code, 8 runs (151 atoms): 127 to 164 s each on one H100.", "HSE06 saddle search and single point, in our DFT code, 3 runs (151 atoms): 31 to 49 s each on one H100.", "single points in r²SCAN, HSE06, DD-PBE0, HISS, with the search for lower states, in our DFT code, 5 runs (151 atoms): 37 to 252 s each on one H100."]}